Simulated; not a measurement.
{"material": "P2₁/c MoO₂(10-1) on Pbca HfO₂(011)", "family": "metals on semiconductors and insulators", "design": {"substrate": "HfO2 Pbca", "film": "MoO2", "fit": 1}, "method": "One abrupt interface between two stoichiometric slabs in vacuum, at 0 K, with the film strained to the substrate. Indices are on the axes of each space group's standard setting. Each crystal was relaxed beforehand in r²SCAN+rVV10 in VASP. The learned potential PET-MAD ranked its faces and endings, and with D3 chose the arrangement, and but for magnetic metals and some other magnets set the film's thinning and inner displacements and each slab's far face, which DFT holds as they are. r²SCAN+rVV10 in our DFT code (PAW, 480 eV, dipole correction) relaxed up to 6 Å on each side of the interface, and the same atoms of each slab alone, for up to three pairs of endings. The values are those of the pair with the highest work of separation less the cost of its two cuts, which is the potential's less what the bare slabs gain in DFT. Band edges are those of the unstrained bulk crystals in HSE06, plus any spin–orbit shift from r²SCAN in VASP, lined up by the atoms' potentials in each slab's middle, and followed to the interface along any field there.", "check_against_measurements": {"summary": "The barriers were compared with published measurements on 249 pairs, whatever face was measured and with a pair's two barriers related by its measured gap, and were 0.45 eV off for electrons and 0.53 for holes (root mean square), with the largest misses on wide gaps. Their differences between two substrates under one metal beat predicting none, though for electrons only narrowly without the gaps of over 5 eV, but those between two metals on one substrate didn't: they were 0.44 eV off against 0.38, though 70% of those measured at 0.2 eV or more had the right sign. The works were compared with those of 62 pairs, mostly from liquid drops on ceramics or glass and then raised by 28% (the median by which the solid metals' calculated surface energies exceed their liquids' measured surface tensions), and were 0.76 J/m² too high on average, most of all on nitrides, SiC and diamond, and their differences were worse than predicting none (1.04 against 0.54 J/m²). The dipole is unchecked. Where two metals' barriers were calculated to differ by 0.65 eV or more, the measured difference was typically a third of that, so a ranking of metals is the calculation's, and may not hold in real contacts. The 25 electron barriers that were calculated at 0.6 eV or less, with 1.5 eV or more for holes, were 0.5 eV too low on average. About a fifth of the library was added after this comparison: most of its magnets, ordered alloys and semimetals, every crystal of over 24 atoms, and those with Pr, Nd or a noble gas. Eleven electron barriers with those metals, seven of them Cr's, were then 0.77 eV off, or 0.43 without Cr on BN, which was 2.2 eV too low. Three more were stopped unfinished.", "properties": {"electron barrier": {"bar": "missed, with an error in a change of substrate of 0.63 eV, against a bar of 0.40 and 1.31 for predicting no change", "least_change_taken_as_resolved": "0.65 eV"}, "hole barrier": {"bar": "missed, with an error in a change of substrate of 0.80 eV, against a bar of 0.40 and 1.71 for predicting no change", "least_change_taken_as_resolved": "0.8 eV"}}, "failed": {"a barrier's change between two metals on one substrate": "an error of 0.44 eV, against a bar of 0.40 and 0.38 for predicting no change", "work of separation": "an error in a change of 1.04 J/m², against a bar of 0.45 and 0.54 for predicting no change"}}, "known_limit": "Against measurements of liquid metals on crystals with a gap, this method's works of separation did worse than predicting no change. They are those of ideal, clean faces, and can be many times the measured ones, above all on diamond, SiC and nitrides.", "warnings": ["MoO₂ is taken to have no magnetic order, and so has no spin here, whether or not r²SCAN would give it a moment.", "Nothing tests how far the two crystals would react in time, or whether this interface could be grown. Other faces, endings or oxygen contents can give very different values."], "caution": "Some of these results are doubtful; see the notes after them.", "substrate": {"formula": "HfO2", "space_group": "Pbca", "lattice_lengths_A": [5.037, 9.968, 5.214], "face": "(011)", "cells_in_the_ending": 1, "outer_planes_before_relaxing": "HfO, HfO₂ at 0.4 Å, O₃ at 0.8 Å, HfO at 1.2 Å", "on_the_relaxed_bare_face": "each element's outermost atom lies at a depth of 0.0 Å for O and 0.7 Å for Hf", "hse06_gap_eV": 6.01, "r2scan_rvv10_gap_without_spin_orbit_coupling_eV": 4.88, "spin_orbit_coupling_included": true, "bare_ionisation_energy_eV": 7.66, "bare_electron_affinity_eV": 1.66}, "film": {"formula": "MoO2", "space_group": "P2_1/c", "lattice_lengths_A": [5.534, 4.865, 5.636], "face": "(10-1)", "cells_in_the_ending": 1, "outer_planes_before_relaxing": "O₂, Mo₂ at 1.1 Å, O₂ at 2.2 Å, O₂ at 2.5 Å (the cut goes through a plane of O₃, and leaves it partly filled, with O₂)", "on_the_relaxed_bare_face": "each element's outermost atom lies at a depth of 0.0 Å for O and 1.2 Å for Mo", "note": "The lattice lengths are the unstrained crystal's, and the bare levels the strained film's.", "bare_work_function_eV": 6.07}, "fit": "2 cells of MoO₂(10-1) on 1 of HfO₂(011), with [010] along [100], in 56.7 Å² and 156 atoms; the film is strained by +3.5% and +1.0% in the plane and −3.1% along its normal", "values": {"electron_barrier_eV": 2.82, "hole_barrier_eV": 3.19, "work_of_separation_J_per_m2": 1.89, "shortest_distance_across_A": 1.87, "interface_dipole_eV": 1.6}, "standard_errors": {}, "definitions": {"electron_barrier_eV": "The substrate's conduction edge less the Fermi level.", "hole_barrier_eV": "The Fermi level less the substrate's valence edge.", "work_of_separation_J_per_m2": "The energy to part the interface into two relaxed slabs, with the film still strained.", "shortest_distance_across_A": "The shortest distance between an atom of the substrate and one of the film.", "interface_dipole_eV": "How far joining raises the film's levels against the substrate's, from where a common vacuum level puts them."}, "search": ["the learned potential PET-MAD, with D3's dispersion, relaxed 32 placings, and has a work of separation of 1.66 J/m² for this one", "HfO₂ ends, before relaxing and in one cell of its face, in HfO, HfO₂ at 0.4 Å, O₃ at 0.8 Å, HfO at 1.2 Å", "MoO₂ ends, before relaxing and in one cell of its face, in O₂, Mo₂ at 1.1 Å, O₂ at 2.2 Å, O₂ at 2.5 Å (the cut goes through a plane of O₃, and leaves it partly filled, with O₂)"], "other_endings": [], "bonding": "shortest distance across 1.87 Å (Mo–O, the film's atom first); contacts within 1.17 times their covalent radii and 0.7 Å of both atoms' shortest: Mo–O 5.3 per nm² at 1.87–2.00 Å, O–Hf 8.8 per nm² at 1.97–2.53 Å", "structure": {"cell_A": [[5.037, 0.0, 0.0], [0.0, 11.249, 0.0], [0.0, 0.0, 44.8]], "symbols": "Hf O Hf O O O O O O Hf O Hf Hf O Hf O O O O O O Hf O Hf Hf O Hf O O O O O O Hf O Hf Hf O Hf O O O O O O Hf O Hf Hf O Hf O O O O O O Hf O Hf Hf O Hf O O O O O O Hf O Hf Hf O Hf O O O O O O Hf O Hf Hf O Hf O O O O O O Hf O Hf O O Mo Mo O O O O Mo Mo O O O O Mo Mo O O O O Mo Mo O O O O Mo Mo O O O O Mo Mo O O O O Mo Mo O O O O Mo Mo O O O O Mo Mo O O O O Mo Mo O O", "substrate_atoms": 96, "positions_from_the_learned_potential_A": [[4.28, 10.66, 7.89], [0.53, 0.67, 7.1], [1.38, 4.96, 7.8], [2.39, 6.56, 7.24], [2.56, 3.29, 7.88], [0.1, 3.3, 8.0], [2.68, 9.3, 8.17], [0.12, 8.84, 8.03], [4.64, 5.66, 8.44], [3.68, 7.47, 8.48], [3.07, 0.69, 8.81], [1.3, 1.78, 8.58], [3.85, 3.84, 9.47], [2.06, 5.07, 9.63], [1.35, 9.25, 9.78], [0.37, 11.08, 9.58], [0.03, 7.66, 10.24], [2.56, 7.58, 10.26], [0.06, 2.3, 10.34], [2.56, 2.43, 10.52], [3.1, 10.03, 10.77], [3.75, 0.72, 10.83], [4.47, 5.0, 11.11], [1.21, 6.14, 11.17], [3.83, 8.39, 11.86], [0.64, 9.46, 11.85], [1.23, 2.57, 12.18], [1.88, 4.49, 12.29], [2.51, 0.84, 12.49], [5.02, 0.79, 12.6], [2.51, 6.88, 12.71], [5.02, 6.82, 12.82], [4.37, 3.17, 13.04], [3.75, 5.11, 13.11], [3.18, 9.52, 13.42], [1.29, 10.56, 13.44], [3.75, 1.52, 14.18], [1.86, 2.56, 14.2], [1.29, 6.97, 14.5], [0.66, 8.91, 14.58], [0.01, 5.26, 14.8], [2.53, 5.2, 14.91], [0.01, 0.05, 15.02], [2.53, 11.24, 15.13], [3.18, 7.59, 15.35], [3.81, 9.52, 15.42], [4.37, 2.69, 15.73], [1.23, 3.73, 15.75], [3.81, 5.94, 16.49], [0.66, 6.98, 16.51], [1.23, 0.14, 16.81], [1.86, 2.08, 16.89], [2.51, 9.67, 17.11], [5.02, 9.62, 17.22], [2.51, 4.47, 17.33], [5.02, 4.41, 17.44], [4.37, 0.75, 17.66], [3.75, 2.69, 17.73], [3.18, 7.11, 18.04], [1.29, 8.15, 18.06], [3.75, 10.35, 18.8], [1.86, 0.14, 18.82], [1.29, 4.56, 19.12], [0.66, 6.49, 19.2], [0.01, 2.84, 19.42], [2.53, 2.78, 19.53], [0.01, 8.88, 19.64], [2.55, 8.79, 19.77], [3.11, 5.2, 20.0], [3.84, 7.11, 20.04], [4.4, 0.2, 20.41], [1.2, 1.31, 20.36], [3.76, 3.57, 21.16], [0.61, 4.56, 21.11], [1.31, 8.95, 21.44], [1.93, 10.89, 21.43], [2.61, 7.29, 21.85], [0.03, 7.3, 21.76], [2.43, 2.12, 22.01], [4.96, 2.01, 22.08], [4.69, 9.7, 22.74], [3.67, 0.34, 22.45], [3.24, 4.79, 22.66], [1.43, 5.63, 22.54], [3.86, 7.89, 23.49], [2.07, 9.03, 23.43], [1.16, 2.08, 23.78], [0.87, 4.11, 23.87], [4.84, 0.65, 24.23], [2.28, 0.41, 23.92], [0.5, 6.67, 24.05], [3.4, 6.65, 25.19], [3.75, 3.55, 25.37], [4.91, 5.2, 25.3], [4.12, 9.27, 25.33], [0.89, 10.18, 24.6], [2.8, 2.66, 37.7], [3.22, 5.37, 37.45], [2.75, 1.29, 36.39], [2.8, 3.92, 36.26], [1.64, 5.42, 35.52], [1.59, 2.57, 35.39], [4.19, 1.21, 35.21], [4.25, 3.93, 35.08], [0.22, 5.54, 34.07], [0.16, 2.4, 33.95], [1.16, 4.0, 33.09], [1.29, 1.11, 32.94], [3.78, 5.39, 32.84], [3.68, 2.5, 32.69], [2.68, 4.1, 31.78], [2.76, 6.58, 31.61], [1.72, 2.56, 30.78], [1.6, 5.3, 30.61], [4.09, 3.99, 30.42], [4.25, 1.04, 30.31], [0.23, 2.68, 29.49], [0.2, 5.15, 29.28], [1.24, 1.16, 28.5], [1.34, 3.8, 28.33], [3.82, 2.46, 28.06], [3.92, 5.24, 27.52], [2.56, 1.17, 27.24], [2.7, 3.61, 26.9], [1.58, 5.22, 26.3], [1.58, 2.25, 25.92], [2.8, 8.29, 37.7], [3.22, 10.99, 37.45], [2.75, 6.91, 36.39], [2.8, 9.54, 36.26], [1.64, 11.04, 35.52], [1.59, 8.19, 35.39], [4.19, 6.84, 35.21], [4.25, 9.55, 35.08], [0.22, 11.16, 34.07], [0.16, 8.03, 33.95], [1.16, 9.63, 33.09], [1.29, 6.73, 32.94], [3.78, 11.01, 32.84], [3.68, 8.12, 32.69], [2.68, 9.72, 31.78], [2.76, 0.96, 31.61], [1.72, 8.17, 30.78], [1.6, 10.92, 30.62], [4.12, 9.55, 30.42], [4.24, 6.66, 30.25], [0.3, 8.26, 29.43], [0.2, 10.73, 29.31], [1.29, 6.75, 28.41], [1.45, 9.47, 28.37], [3.93, 8.03, 27.96], [3.85, 10.96, 27.82], [2.62, 6.88, 26.98], [2.91, 9.3, 26.88], [1.79, 10.87, 26.28], [1.56, 8.31, 26.0]], "relaxed_positions_A": [[4.28, 10.66, 7.89], [0.53, 0.67, 7.1], [1.38, 4.96, 7.8], [2.39, 6.56, 7.24], [2.56, 3.29, 7.88], [0.1, 3.3, 8.0], [2.68, 9.3, 8.17], [0.12, 8.84, 8.03], [4.64, 5.66, 8.44], [3.68, 7.47, 8.48], [3.07, 0.69, 8.81], [1.3, 1.78, 8.58], [3.85, 3.84, 9.47], [2.06, 5.07, 9.63], [1.35, 9.25, 9.78], [0.37, 11.08, 9.58], [0.03, 7.66, 10.24], [2.56, 7.58, 10.26], [0.06, 2.3, 10.34], [2.56, 2.43, 10.52], [3.1, 10.03, 10.77], [3.75, 0.72, 10.83], [4.47, 5.0, 11.11], [1.21, 6.14, 11.17], [3.83, 8.39, 11.86], [0.64, 9.46, 11.85], [1.23, 2.57, 12.18], [1.88, 4.49, 12.29], [2.51, 0.84, 12.49], [5.02, 0.79, 12.6], [2.51, 6.88, 12.71], [5.02, 6.82, 12.82], [4.37, 3.17, 13.04], [3.75, 5.11, 13.11], [3.18, 9.52, 13.42], [1.29, 10.56, 13.44], [3.75, 1.52, 14.18], [1.86, 2.56, 14.2], [1.29, 6.97, 14.5], [0.66, 8.91, 14.58], [0.01, 5.26, 14.8], [2.53, 5.2, 14.91], [0.01, 0.05, 15.02], [2.53, 11.24, 15.13], [3.18, 7.59, 15.35], [3.81, 9.52, 15.42], [4.37, 2.69, 15.73], [1.23, 3.73, 15.75], [3.81, 5.94, 16.49], [0.66, 6.98, 16.51], [1.23, 0.14, 16.81], [1.86, 2.08, 16.89], [2.51, 9.67, 17.11], [5.02, 9.62, 17.22], [2.51, 4.47, 17.33], [5.02, 4.41, 17.44], [4.37, 0.75, 17.66], [3.75, 2.69, 17.73], [3.18, 7.11, 18.04], [1.29, 8.15, 18.06], [3.75, 10.35, 18.8], [1.86, 0.14, 18.82], [1.29, 4.56, 19.12], [0.66, 6.49, 19.2], [0.01, 2.84, 19.42], [2.53, 2.78, 19.53], [0.01, 8.88, 19.64], [2.54, 8.79, 19.77], [3.12, 5.2, 20.0], [3.84, 7.11, 20.05], [4.39, 0.21, 20.41], [1.21, 1.31, 20.38], [3.76, 3.56, 21.17], [0.62, 4.54, 21.1], [1.3, 8.95, 21.45], [1.92, 10.9, 21.43], [2.61, 7.3, 21.84], [0.03, 7.29, 21.75], [2.43, 2.13, 22.02], [4.96, 2.0, 22.09], [4.68, 9.69, 22.72], [3.67, 0.34, 22.46], [3.27, 4.82, 22.65], [1.43, 5.64, 22.52], [3.86, 7.89, 23.51], [2.06, 9.03, 23.43], [1.15, 2.08, 23.81], [0.89, 4.12, 23.83], [4.81, 0.65, 24.24], [2.25, 0.4, 23.91], [0.53, 6.67, 24.02], [3.45, 6.66, 25.2], [3.81, 3.54, 25.38], [4.95, 5.2, 25.27], [4.12, 9.26, 25.31], [0.88, 10.17, 24.62], [2.83, 2.67, 37.7], [3.24, 5.38, 37.44], [2.77, 1.3, 36.38], [2.82, 3.93, 36.25], [1.66, 5.43, 35.52], [1.61, 2.58, 35.38], [4.21, 1.22, 35.21], [4.27, 3.94, 35.07], [0.24, 5.55, 34.06], [0.18, 2.42, 33.94], [1.18, 4.01, 33.09], [1.31, 1.12, 32.93], [3.8, 5.4, 32.84], [3.71, 2.51, 32.68], [2.7, 4.11, 31.77], [2.78, 6.59, 31.6], [1.75, 2.58, 30.76], [1.62, 5.3, 30.6], [4.13, 3.98, 30.43], [4.28, 1.04, 30.31], [0.25, 2.68, 29.46], [0.22, 5.14, 29.26], [1.25, 1.14, 28.47], [1.38, 3.81, 28.32], [3.85, 2.46, 28.06], [3.92, 5.24, 27.58], [2.59, 1.18, 27.19], [2.73, 3.6, 26.9], [1.6, 5.22, 26.28], [1.56, 2.27, 25.9], [2.83, 8.3, 37.7], [3.24, 11.0, 37.44], [2.77, 6.93, 36.38], [2.82, 9.55, 36.25], [1.66, 11.05, 35.52], [1.61, 8.2, 35.38], [4.21, 6.85, 35.21], [4.27, 9.56, 35.07], [0.24, 11.18, 34.06], [0.18, 8.04, 33.94], [1.18, 9.64, 33.09], [1.31, 6.75, 32.93], [3.8, 11.02, 32.84], [3.71, 8.13, 32.68], [2.7, 9.74, 31.77], [2.78, 0.97, 31.6], [1.76, 8.19, 30.77], [1.63, 10.93, 30.62], [4.15, 9.56, 30.44], [4.27, 6.66, 30.27], [0.29, 8.28, 29.41], [0.22, 10.73, 29.28], [1.3, 6.76, 28.41], [1.45, 9.48, 28.36], [3.97, 8.05, 27.98], [3.84, 10.9, 27.86], [2.65, 6.88, 27.0], [2.9, 9.28, 26.89], [1.79, 10.87, 26.26], [1.55, 8.28, 26.0]], "largest_force_eV_per_A": 0.058}, "notes_on_the_results": {"warnings": ["The joined cell has rearranged, moving an atom of Hf in HfO₂ by 1.4 Å, and another search could end elsewhere.", "The crystals have begun to react or mix, and the values include that. These atoms have lost at least half of their shortest bonds to their own crystal, and are bonded to the other: 1 O of HfO₂ (from Hf to Mo)."]}, "run_times": ["structure search with the learned potential PET-MAD and D3 (156 atoms): 311 s on 16 vCPUs (Intel Xeon).", "r²SCAN+rVV10 potentials and edges of a bulk crystal in our DFT code (24 atoms): 12 s on 16 vCPUs (Intel Xeon).", "HSE06 band edges of a bulk crystal in our DFT code (24 atoms): 25 s on 60 vCPUs (AMD EPYC).", "r²SCAN+rVV10 relaxation of a slab in our DFT code, 3 runs (60 to 156 atoms): 89 to 758 s each on 16 vCPUs (AMD EPYC).", "r²SCAN+rVV10 single point of a slab in our DFT code, 3 runs (60 to 156 atoms): 49 to 546 s each on 16 vCPUs (AMD EPYC)."]}